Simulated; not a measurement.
{"series": "Ordered monolayers: R–OH → RO* + H*; bare Cu₂O(111); 3.23 molecules per nm²", "what_changes": "the tail", "about": "These values are gathered from the members' own records, and the series may have further members that aren't given here. A pair of members is compared in the methods that have both. The methods disagree on it if two put it in opposite orders, each by more than any stated margin, and it's otherwise too close to tell if one is within that margin. Signs are counted likewise. A percentage is null where the mean size is within the margin. Agreement between methods doesn't show that they're right.", "quantities": [{"quantity": "the energy of the equation, per molecule, in eV", "methods_and_checks": ["Plane-wave PAW DFT in VASP 6.6.1, at 0 K with no vibrations. rev-vdW-DF2 relaxed the structures, and r²SCAN+rVV10, optB88-vdW and BEEF-vdW are single points on those. These calculations missed our marks against measured monolayers, as their changes of work function are off by 69 to 87%, mostly too negative, and their energies are unchecked. A second, harder search of 55 random layers found a packing over 0.1 eV lower for 3 of them, by up to 0.3 eV (16%). It moved their changes of work function, which depend strongly on the packing, by about 0.14 eV (12%) on average, and by up to 1.6 eV."], "members": [{"member": "R = butyl", "note": "Protons moved as it relaxed. In each cell the molecules have given none to the face, where by the equation they give 1. The values are of the relaxed structure. One of the face's Cu has moved by 1.3 Å under the layer, and the values include that change of the face.", "rev-vdW-DF2": -1.43, "r²SCAN+rVV10": -1.56, "optB88-vdW": -1.61, "BEEF-vdW": -1.14}, {"member": "R = phenyl", "note": "One of the face's Cu has moved by 1.5 Å under the layer, and the values include that change of the face.", "rev-vdW-DF2": -1.29, "r²SCAN+rVV10": -1.52, "optB88-vdW": -1.5, "BEEF-vdW": -0.98}, {"member": "R = octyl", "note": "Protons moved as it relaxed. In each cell the molecules have given none to the face, where by the equation they give 1. The values are of the relaxed structure. One of the face's Cu has moved by 1.4 Å under the layer, and the values include that change of the face.", "rev-vdW-DF2": -1.72, "r²SCAN+rVV10": -1.82, "optB88-vdW": -2.04, "BEEF-vdW": -1.41}, {"member": "R = 1H,1H,2H,2H-perfluorodecyl", "note": "Protons moved as it relaxed. In each cell the molecules have given none to the face, where by the equation they give 1. The values are of the relaxed structure. One of the face's Cu has moved by 1.4 Å under the layer, and the values include that change of the face.", "rev-vdW-DF2": -1.83, "r²SCAN+rVV10": -2.15, "optB88-vdW": -2.41, "BEEF-vdW": -1.81}, {"member": "R = dodecyl", "note": "Protons moved as it relaxed. In each cell the molecules have given none to the face, where by the equation they give 1. The values are of the relaxed structure. One of the face's Cu has moved by 1.4 Å under the layer, and the values include that change of the face.", "rev-vdW-DF2": -2.03, "r²SCAN+rVV10": -2.12, "optB88-vdW": -2.47, "BEEF-vdW": -1.75}, {"member": "R = octadecyl", "note": "Protons moved as it relaxed. In each cell the molecules have given none to the face, where by the equation they give 1. The values are of the relaxed structure. One of the face's Cu has moved by 1.4 Å under the layer, and the values include that change of the face.", "rev-vdW-DF2": -2.51, "r²SCAN+rVV10": -2.58, "optB88-vdW": -3.13, "BEEF-vdW": -2.15}], "agreement": {"margin": 0.1, "all methods": {"on_each_member's_sign": {"agree": 6, "disagree": 0}, "on_each_pair's_order": {"agree": 13, "disagree": 0, "too_close_to_tell": 2}}, "r²SCAN+rVV10 against rev-vdW-DF2": {"on_each_member's_sign": {"agree": 6, "disagree": 0}, "on_each_pair's_order": {"agree": 13, "disagree": 0, "too_close_to_tell": 2}, "mean_difference": -0.157, "mean_absolute_difference_as_percent_of_the_mean_size": 8.7, "mean_absolute_difference_in_changes_between_members_as_percent_of_their_mean_size": 21.2}, "optB88-vdW against rev-vdW-DF2": {"on_each_member's_sign": {"agree": 6, "disagree": 0}, "on_each_pair's_order": {"agree": 14, "disagree": 0, "too_close_to_tell": 1}, "mean_difference": -0.392, "mean_absolute_difference_as_percent_of_the_mean_size": 21.7, "mean_absolute_difference_in_changes_between_members_as_percent_of_their_mean_size": 42.8}, "BEEF-vdW against rev-vdW-DF2": {"on_each_member's_sign": {"agree": 6, "disagree": 0}, "on_each_pair's_order": {"agree": 14, "disagree": 0, "too_close_to_tell": 1}, "mean_difference": 0.262, "mean_absolute_difference_as_percent_of_the_mean_size": 14.5, "mean_absolute_difference_in_changes_between_members_as_percent_of_their_mean_size": 22.6}}}, {"quantity": "the change of work function, in eV", "methods_and_checks": ["Plane-wave PAW DFT in VASP 6.6.1, at 0 K with no vibrations. rev-vdW-DF2 relaxed the structures, and r²SCAN+rVV10, optB88-vdW and BEEF-vdW are single points on those. These calculations missed our marks against measured monolayers, as their changes of work function are off by 69 to 87%, mostly too negative, and their energies are unchecked. A second, harder search of 55 random layers found a packing over 0.1 eV lower for 3 of them, by up to 0.3 eV (16%). It moved their changes of work function, which depend strongly on the packing, by about 0.14 eV (12%) on average, and by up to 1.6 eV."], "members": [{"member": "R = butyl", "note": "Protons moved as it relaxed. In each cell the molecules have given none to the face, where by the equation they give 1. The values are of the relaxed structure. One of the face's Cu has moved by 1.3 Å under the layer, and the values include that change of the face.", "rev-vdW-DF2": -1.77, "r²SCAN+rVV10": -1.81, "optB88-vdW": -1.77, "BEEF-vdW": -1.72}, {"member": "R = phenyl", "note": "One of the face's Cu has moved by 1.5 Å under the layer, and the values include that change of the face.", "rev-vdW-DF2": -0.09, "r²SCAN+rVV10": -0.05, "optB88-vdW": -0.09, "BEEF-vdW": 0.06}, {"member": "R = octyl", "note": "Protons moved as it relaxed. In each cell the molecules have given none to the face, where by the equation they give 1. The values are of the relaxed structure. One of the face's Cu has moved by 1.4 Å under the layer, and the values include that change of the face.", "rev-vdW-DF2": -1.78, "r²SCAN+rVV10": -1.82, "optB88-vdW": -1.79, "BEEF-vdW": -1.73}, {"member": "R = 1H,1H,2H,2H-perfluorodecyl", "note": "Protons moved as it relaxed. In each cell the molecules have given none to the face, where by the equation they give 1. The values are of the relaxed structure. One of the face's Cu has moved by 1.4 Å under the layer, and the values include that change of the face.", "rev-vdW-DF2": -0.39, "r²SCAN+rVV10": -0.42, "optB88-vdW": -0.4, "BEEF-vdW": -0.34}, {"member": "R = dodecyl", "note": "Protons moved as it relaxed. In each cell the molecules have given none to the face, where by the equation they give 1. The values are of the relaxed structure. One of the face's Cu has moved by 1.4 Å under the layer, and the values include that change of the face.", "rev-vdW-DF2": -1.82, "r²SCAN+rVV10": -1.86, "optB88-vdW": -1.83, "BEEF-vdW": -1.77}, {"member": "R = octadecyl", "note": "Protons moved as it relaxed. In each cell the molecules have given none to the face, where by the equation they give 1. The values are of the relaxed structure. One of the face's Cu has moved by 1.4 Å under the layer, and the values include that change of the face.", "rev-vdW-DF2": -1.79, "r²SCAN+rVV10": -1.84, "optB88-vdW": -1.81, "BEEF-vdW": -1.75}], "agreement": {"margin": 0.3, "all methods": {"on_each_member's_sign": {"agree": 5, "disagree": 0, "too_close_to_tell": 1}, "on_each_pair's_order": {"agree": 8, "disagree": 0, "too_close_to_tell": 7}}, "r²SCAN+rVV10 against rev-vdW-DF2": {"on_each_member's_sign": {"agree": 5, "disagree": 0, "too_close_to_tell": 1}, "on_each_pair's_order": {"agree": 8, "disagree": 0, "too_close_to_tell": 7}, "mean_difference": -0.0267, "mean_absolute_difference_as_percent_of_the_mean_size": 3.1, "mean_absolute_difference_in_changes_between_members_as_percent_of_their_mean_size": 3.7}, "optB88-vdW against rev-vdW-DF2": {"on_each_member's_sign": {"agree": 5, "disagree": 0, "too_close_to_tell": 1}, "on_each_pair's_order": {"agree": 8, "disagree": 0, "too_close_to_tell": 7}, "mean_difference": -0.00833, "mean_absolute_difference_as_percent_of_the_mean_size": 0.7, "mean_absolute_difference_in_changes_between_members_as_percent_of_their_mean_size": 1.0}, "BEEF-vdW against rev-vdW-DF2": {"on_each_member's_sign": {"agree": 5, "disagree": 0, "too_close_to_tell": 1}, "on_each_pair's_order": {"agree": 8, "disagree": 0, "too_close_to_tell": 7}, "mean_difference": 0.065, "mean_absolute_difference_as_percent_of_the_mean_size": 5.1, "mean_absolute_difference_in_changes_between_members_as_percent_of_their_mean_size": 4.3}}}]}